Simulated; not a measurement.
{"title": "On AlN(0001), with three F for every four top Al atoms, one Al atom takes 3 C₂H₅ in exchange for the surface's halide", "sort": "ligand exchange", "series": [{"series": "On fluorides and fluorinated surfaces, a metal atom takes 3 C₂H₅ in exchange for the surface's halide", "what_changes": "the surface", "here": "AlN(0001), with three F for every four top Al atoms"}, {"series": "On AlN(0001), with three F for every four top Al atoms, one Al atom takes 3 of an anionic ligand in exchange for the surface's halide", "what_changes": "the ligand", "here": "C₂H₅"}, {"series": "On AlN(0001), with three F for every four top Al atoms, one Al atom takes one C₂H₅ after another", "what_changes": "their number", "here": 3}, {"series": "On fluorides and fluorinated surfaces, a metal atom takes as many C₂H₅ as its valence", "what_changes": "the surface", "here": "AlN(0001), with three F for every four top Al atoms"}], "method": "The structures were to be converged with r²SCAN+rVV10 on a slab, in the DFT code, after any search for them with a learned potential.", "no_result": "In 144 relaxations, from the site as it was prepared, the potential found no minimum for the Al atom with 3 C₂H₅ on it, or for a state on the way to it. Most often a ligand was no longer bonded to the reacting atom.", "run_times": ["r²SCAN+rVV10 relaxation, with the learned potential PET-MAD choosing the steps (152 atoms): 116 s on 16 vCPUs (AMD EPYC).", "r²SCAN+rVV10 single point, with a search for lower electronic states (152 atoms): 214 s on 16 vCPUs (AMD EPYC).", "search for low forms with the learned potential PET-MAD and D3(BJ), 3 runs (152 to 158 atoms): 903 to 3,574 s each on 16 vCPUs (AMD EPYC, Intel Xeon).", "rev-vdW-DF2 single point, with a search for lower electronic states (152 atoms): 305 s on 16 vCPUs (Intel Xeon).", "RPBE single point, with a search for lower electronic states (152 atoms): 114 s on 16 vCPUs (AMD EPYC).", "HSE06-D3(BJ) single point, with a search for lower electronic states (152 atoms): 786 s on 16 vCPUs (AMD EPYC).", "ωB97M-V single point, with a search for lower electronic states (152 atoms): 5,184 s on 16 vCPUs (Intel Xeon).", "search for a molecule's low forms with the learned potential OrbMol-v2, 4 runs (2 to 15 atoms): 11 to 43 s each on 8 vCPUs (AMD EPYC, Intel Xeon).", "r²SCAN+rVV10 relaxation of a molecule in the DFT code, with the learned potential OrbMol-v2 choosing the steps, 4 runs (2 to 15 atoms): 12 to 21 s each on 16 vCPUs (AMD EPYC).", "r²SCAN+rVV10 single point of a molecule in the DFT code, with a search for lower electronic states, 4 runs (2 to 15 atoms): 32 to 51 s each on 8 vCPUs (AMD EPYC).", "rev-vdW-DF2 single point of a molecule in the DFT code, with a search for lower electronic states, 4 runs (2 to 15 atoms): 18 to 36 s each on 8 vCPUs (AMD EPYC).", "RPBE single point of a molecule in the DFT code, with a search for lower electronic states, 4 runs (2 to 15 atoms): 9 to 18 s each on 8 vCPUs (AMD EPYC).", "HSE06-D3(BJ) single point of a molecule in the DFT code, with a search for lower electronic states, 2 runs (2 to 8 atoms): 19 to 24 s each on 8 vCPUs (AMD EPYC).", "ωB97M-V single point of a molecule in the DFT code, with a search for lower electronic states, 2 runs (2 to 8 atoms): 65 to 66 s each on 8 vCPUs (AMD EPYC).", "HSE06-D3(BJ) single point of a molecule in the DFT code, with a search for lower electronic states, 2 runs (9 to 15 atoms): 10 to 13 s each on one H200.", "ωB97M-V single point of a molecule in the DFT code, with a search for lower electronic states, 2 runs (9 to 15 atoms): 15 to 20 s each on one H200."]}